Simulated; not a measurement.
{"material": "C2/c LiTa₃O₈(110) on Fm-3m Cs₂PbCl₆(110)", "family": "junctions of semiconductors and insulators", "design": {"substrate": "Cs2PbCl6", "film": "LiTa3O8", "fit": 1}, "method": "One abrupt interface between two stoichiometric slabs in vacuum, at 0 K, with the film strained to the substrate. Indices are on the axes of each space group's standard setting. Each crystal was relaxed beforehand in r²SCAN+rVV10 in VASP. The learned potential PET-MAD ranked its faces and endings, and with D3 chose the arrangement, and but for magnetic metals and some other magnets set the film's thinning and inner displacements and each slab's far face, which DFT holds as they are. r²SCAN+rVV10 in our DFT code (PAW, 480 eV, dipole correction) relaxed up to 6 Å on each side of the interface, and the same atoms of each slab alone, for up to three pairs of endings. The values are those of the pair with the highest work of separation less the cost of its two cuts, which is the potential's less what the bare slabs gain in DFT. Band edges are those of the unstrained bulk crystals in HSE06, plus any spin–orbit shift from r²SCAN in VASP, lined up by the atoms' potentials in each slab's middle, and followed to the interface along any field there.", "check_against_measurements": {"summary": "The valence offsets were compared with published measurements on 103 pairs, whatever face was measured, and the conduction offsets on 40, many of them derived from measured gaps. They were 0.91 and 0.93 eV off (root mean square). Half of the valence offsets were within 0.38 eV, but 19 missed by over 1 eV, and the worst by 3.9 eV. Sorted afterwards, those with a face that is said to be made neutral by a partly filled plane, or with a warning of a field, did no better than predicting no change, and those with a gap of over 6 eV were about 1.2 eV off. The work and the dipole are unchecked. About a fifth of the library was added after this comparison: most of its magnets, ordered alloys and semimetals, every crystal of over 24 atoms, and those with Pr, Nd or a noble gas.", "properties": {"valence offset": {"bar": "missed, with a mean error in a change of 0.92 eV, against a bar of 0.35 and 1.76 for predicting no change", "least_change_taken_as_resolved": "0.95 eV"}, "conduction offset": {"bar": "missed, with a mean error in a change of 0.70 eV, against a bar of 0.35 and 1.42 for predicting no change", "least_change_taken_as_resolved": "0.95 eV"}}}, "known_limit": "Our DFT code often warns that a k-mesh, which is shifted off Γ, lacks the crystal's symmetry. For 107 bulk crystals with that warning, the HSE06 gaps were within 0.1 eV of VASP's. Its effect on the slabs is untested.", "warnings": ["Nothing tests how far the two crystals would react in time, or whether this interface could be grown. Other faces, endings or oxygen contents can give very different values."], "caution": "Some of these results are doubtful; see the notes after them.", "substrate": {"formula": "Cs2PbCl6", "space_group": "Fm-3m", "lattice_lengths_A": [10.377, 10.377, 10.377], "face": "(110)", "cells_in_the_ending": 1, "outer_planes_before_relaxing": "Cl₂, Cs₂PbCl₂ at 1.8 Å (the cut goes through a plane of Cl₄, and leaves it partly filled, with Cl₂)", "on_the_relaxed_bare_face": "each element's outermost atom lies at a depth of 0.0 Å for Cl, 1.7 Å for Pb and 1.9 Å for Cs", "hse06_gap_eV": 2.42, "r2scan_rvv10_gap_without_spin_orbit_coupling_eV": 1.59, "spin_orbit_coupling_included": true, "bare_ionisation_energy_eV": 8.29, "bare_electron_affinity_eV": 5.87}, "film": {"formula": "LiTa3O8", "space_group": "C2/c", "lattice_lengths_A": [9.385, 11.5, 5.027], "face": "(110)", "cells_in_the_ending": 1, "outer_planes_before_relaxing": "O, O at 1.3 Å, LiTaO at 1.8 Å, O at 2.1 Å (the cut goes through a plane of O₂, and leaves it partly filled, with O)", "on_the_relaxed_bare_face": "each element's outermost atom lies at a depth of 0.0 Å for O, 1.6 Å for Ta and 2.2 Å for Li", "note": "The lattice lengths are the unstrained crystal's, and the bare levels the strained film's.", "hse06_gap_eV": 4.91, "r2scan_rvv10_gap_without_spin_orbit_coupling_eV": 3.9, "spin_orbit_coupling_included": true, "bare_ionisation_energy_eV": 9.96, "bare_electron_affinity_eV": 5.06}, "fit": "2 cells of LiTa₃O₈(110) on 1 of Cs₂PbCl₆(110), with [1-10] along [1-10], in 76.1 Å² and 189 atoms; the film is strained by +3.2% and −1.2% in the plane and −0.6% along its normal", "values": {"valence_offset_eV": -0.78, "conduction_offset_eV": 1.7, "work_of_separation_J_per_m2": 0.28, "shortest_distance_across_A": 2.44, "interface_dipole_eV": 0.9, "alignment": "straddling (type I), with the lower conduction edge in Cs₂PbCl₆ and the higher valence edge in Cs₂PbCl₆"}, "standard_errors": {}, "definitions": {"valence_offset_eV": "The film's valence edge less the substrate's.", "conduction_offset_eV": "The film's conduction edge less the substrate's.", "work_of_separation_J_per_m2": "The energy to part the interface into two relaxed slabs, with the film still strained.", "shortest_distance_across_A": "The shortest distance between an atom of the substrate and one of the film.", "interface_dipole_eV": "How far joining raises the film's levels against the substrate's, from where a common vacuum level puts them."}, "search": ["the learned potential PET-MAD, with D3's dispersion, relaxed 32 placings of 2 pairs of endings, and has a work of separation of 0.26 J/m² for this one", "Cs₂PbCl₆ ends, before relaxing and in one cell of its face, in Cl₂, Cs₂PbCl₂ at 1.8 Å (the cut goes through a plane of Cl₄, and leaves it partly filled, with Cl₂)", "LiTa₃O₈ ends, before relaxing and in one cell of its face, in O, O at 1.3 Å, LiTaO at 1.8 Å, O at 2.1 Å (the cut goes through a plane of O₂, and leaves it partly filled, with O)"], "other_endings": ["in the same DFT with LiTa₃O₈ ending in Li, O at 0.6 Å, O at 1.8 Å, TaO at 2.4 Å (the cut goes through a plane of O₂, and leaves it partly filled, with O), which ranks 0.04 J/m² behind: valence offset +0.31 eV, conduction offset +2.80 eV, dipole −0.32 eV and work of separation 0.26 J/m², with a bare ionisation energy of 7.66 eV for LiTa₃O₈ and Li–Cl nearest across (its joined cell's furthest atom, of Li, moved 0.86 Å)"], "bonding": "shortest distance across 2.44 Å (Li–Cl, the film's atom first); contacts within 1.17 times their covalent radii and 0.7 Å of both atoms' shortest: Li–Cl 1.3 per nm² at 2.44 Å, O–Cs 2.6 per nm² at 2.97–2.98 Å", "structure": {"cell_A": [[7.337, 0.0, 0.0], [0.0, 10.377, 0.0], [0.0, 0.0, 56.0]], "symbols": "Cl Cl Cs Cs Pb Cl Cl Cl Cl Cl Cl Cs Cs Pb Cl Cl Cl Cl Cl Cl Cs Cs Pb Cl Cl Cl Cl Cl Cl Cs Cs Pb Cl Cl Cl Cl Cl Cl Cs Cs Pb Cl Cl Cl Cl O O Ta Li O O O O Ta Ta O O O O Ta Ta O O O O Li Ta O O O O Ta Li O O O O Ta Ta O O O O Ta Ta O O O O Li Ta O O O O Ta Li O O O O Ta Ta O O O O Ta Ta O O O O Li Ta O O O O Ta Li O O O O Ta Ta O O O O Ta Ta O O O O Li Ta O O O O Ta Li O O O O Ta Ta O O O O Ta Ta O O O O Li Ta O O O O Ta Li O O O O Ta Ta O O O O Ta Ta O O O O Li Ta O O", "substrate_atoms": 45, "positions_from_the_learned_potential_A": [[5.48, 10.38, 6.79], [1.84, 10.37, 6.79], [3.67, 2.47, 8.63], [3.67, 7.9, 8.63], [7.33, 10.37, 8.49], [7.33, 7.83, 8.56], [7.33, 2.54, 8.56], [1.77, 10.37, 10.35], [5.56, 10.37, 10.35], [1.89, 5.19, 10.4], [5.44, 5.19, 10.39], [0.0, 7.78, 12.22], [0.0, 2.59, 12.22], [3.67, 5.19, 12.22], [3.67, 2.64, 12.22], [3.67, 7.73, 12.22], [5.47, 5.19, 14.02], [1.87, 5.19, 14.02], [5.54, 0.0, 14.09], [1.8, 0.0, 14.09], [3.67, 2.59, 15.89], [3.67, 7.78, 15.89], [0.0, 0.0, 15.89], [0.0, 7.83, 15.89], [0.0, 2.54, 15.89], [1.8, 0.0, 17.69], [5.54, 0.0, 17.69], [1.87, 5.19, 17.76], [5.47, 5.19, 17.76], [7.33, 7.8, 19.59], [7.32, 2.59, 19.59], [3.67, 5.2, 19.55], [3.67, 2.67, 19.57], [3.68, 7.73, 19.56], [5.48, 5.21, 21.36], [1.89, 5.21, 21.38], [5.48, 10.38, 21.75], [1.69, 0.0, 21.28], [3.72, 2.71, 23.24], [3.73, 7.76, 23.25], [0.15, 0.01, 23.33], [0.09, 7.84, 23.33], [0.01, 2.55, 23.3], [2.23, 0.09, 24.67], [6.01, 10.3, 25.48], [0.57, 6.09, 49.21], [2.0, 9.08, 47.89], [1.03, 5.53, 47.65], [4.52, 5.43, 46.95], [2.83, 6.44, 47.28], [6.71, 4.52, 47.12], [0.5, 7.24, 46.5], [4.4, 8.67, 46.48], [2.57, 8.08, 46.38], [6.26, 8.24, 46.03], [1.75, 4.59, 45.39], [5.46, 6.46, 45.45], [2.61, 7.21, 44.59], [6.42, 9.09, 44.39], [1.93, 5.6, 43.78], [5.49, 5.69, 43.66], [3.82, 4.88, 43.61], [0.16, 6.52, 43.55], [1.32, 9.14, 42.81], [5.23, 7.27, 42.71], [3.4, 8.23, 42.47], [6.98, 8.26, 42.46], [6.11, 4.7, 42.0], [2.41, 6.35, 41.87], [7.24, 7.55, 40.75], [3.53, 9.2, 40.62], [2.66, 5.64, 40.16], [6.24, 5.67, 40.16], [4.42, 6.62, 39.91], [0.98, 4.76, 39.82], [2.12, 7.39, 39.12], [5.85, 9.02, 39.03], [4.16, 8.24, 38.95], [0.39, 8.28, 38.93], [3.23, 4.8, 38.21], [6.97, 6.62, 38.16], [4.15, 7.36, 37.24], [0.55, 9.18, 37.19], [3.39, 5.7, 36.46], [6.96, 5.74, 36.45], [5.26, 4.95, 36.36], [1.66, 6.59, 36.28], [2.79, 9.22, 35.58], [6.7, 7.35, 35.49], [4.87, 8.31, 35.24], [1.12, 8.34, 35.24], [0.25, 4.78, 34.78], [3.88, 6.43, 34.65], [1.37, 7.63, 33.52], [5.0, 9.28, 33.4], [4.14, 5.71, 32.94], [0.38, 5.75, 32.93], [5.89, 6.7, 32.68], [2.45, 4.84, 32.59], [3.6, 7.46, 31.87], [7.31, 9.1, 31.78], [5.63, 8.28, 31.74], [1.85, 8.38, 31.63], [4.69, 4.88, 31.0], [1.17, 6.77, 30.78], [5.62, 7.47, 30.0], [2.07, 9.39, 30.01], [4.87, 5.75, 29.38], [1.19, 5.91, 29.01], [6.72, 5.28, 28.91], [3.28, 6.73, 28.89], [4.37, 9.48, 28.24], [0.96, 7.51, 28.05], [7.19, 9.17, 27.29], [2.78, 8.41, 27.76], [1.77, 4.89, 27.5], [3.23, 7.83, 26.19], [0.57, 0.9, 49.21], [2.0, 3.89, 47.89], [1.03, 0.35, 47.65], [4.52, 0.24, 46.95], [2.83, 1.25, 47.28], [6.71, 9.71, 47.12], [0.5, 2.05, 46.5], [4.4, 3.48, 46.48], [2.57, 2.89, 46.38], [6.26, 3.05, 46.03], [1.75, 9.78, 45.39], [5.46, 1.27, 45.45], [2.61, 2.02, 44.59], [6.42, 3.91, 44.39], [1.93, 0.41, 43.78], [5.49, 0.51, 43.66], [3.82, 10.07, 43.61], [0.16, 1.33, 43.55], [1.32, 3.95, 42.81], [5.23, 2.09, 42.71], [3.4, 3.04, 42.47], [6.98, 3.07, 42.46], [6.11, 9.89, 42.0], [2.41, 1.16, 41.87], [7.24, 2.36, 40.75], [3.53, 4.01, 40.62], [2.66, 0.45, 40.16], [6.24, 0.48, 40.16], [4.42, 1.44, 39.91], [0.98, 9.95, 39.82], [2.12, 2.2, 39.12], [5.85, 3.83, 39.03], [4.16, 3.05, 38.95], [0.39, 3.09, 38.93], [3.23, 9.99, 38.21], [6.97, 1.43, 38.16], [4.15, 2.17, 37.24], [0.55, 3.99, 37.19], [3.39, 0.51, 36.46], [6.96, 0.55, 36.45], [5.26, 10.14, 36.36], [1.66, 1.4, 36.28], [2.79, 4.03, 35.58], [6.7, 2.16, 35.49], [4.87, 3.12, 35.24], [1.12, 3.15, 35.24], [0.25, 9.96, 34.78], [3.88, 1.24, 34.65], [1.37, 2.44, 33.52], [5.0, 4.09, 33.4], [4.14, 0.53, 32.94], [0.38, 0.56, 32.93], [5.89, 1.51, 32.68], [2.45, 10.03, 32.59], [3.61, 2.27, 31.85], [7.3, 3.9, 31.78], [5.62, 3.09, 31.74], [1.85, 3.21, 31.62], [4.72, 10.07, 30.99], [1.16, 1.57, 30.82], [5.65, 2.33, 29.95], [2.03, 4.19, 30.0], [4.89, 0.53, 29.34], [1.24, 0.71, 29.06], [6.74, 0.18, 28.85], [3.29, 1.53, 28.87], [4.41, 4.27, 28.27], [0.98, 2.34, 28.12], [6.6, 3.32, 28.45], [2.76, 3.27, 27.76], [1.67, 9.99, 27.53], [3.21, 2.79, 26.15]], "relaxed_positions_A": [[5.48, 10.38, 6.79], [1.84, 10.37, 6.79], [3.67, 2.47, 8.63], [3.67, 7.9, 8.63], [7.33, 10.37, 8.49], [7.33, 7.83, 8.56], [7.33, 2.54, 8.56], [1.77, 10.37, 10.35], [5.56, 10.37, 10.35], [1.89, 5.19, 10.4], [5.44, 5.19, 10.39], [0.0, 7.78, 12.22], [0.0, 2.59, 12.22], [3.67, 5.19, 12.22], [3.67, 2.64, 12.22], [3.67, 7.73, 12.22], [5.47, 5.19, 14.02], [1.87, 5.19, 14.02], [5.54, 0.0, 14.09], [1.8, 0.0, 14.09], [3.67, 2.59, 15.89], [3.67, 7.78, 15.89], [0.0, 0.0, 15.89], [0.0, 7.83, 15.89], [0.0, 2.54, 15.89], [1.8, 0.0, 17.69], [5.54, 0.0, 17.69], [1.87, 5.19, 17.76], [5.47, 5.19, 17.76], [7.32, 7.8, 19.58], [7.32, 2.59, 19.58], [3.67, 5.2, 19.56], [3.67, 2.66, 19.57], [3.67, 7.74, 19.56], [5.49, 5.21, 21.36], [1.88, 5.2, 21.37], [5.47, 10.37, 21.73], [1.69, 0.02, 21.27], [3.71, 2.7, 23.22], [3.73, 7.75, 23.25], [0.14, 0.01, 23.31], [0.09, 7.84, 23.31], [-0.0, 2.55, 23.3], [2.21, 0.08, 24.67], [5.99, 10.28, 25.46], [0.58, 6.1, 49.2], [2.01, 9.09, 47.89], [1.03, 5.54, 47.65], [4.53, 5.44, 46.94], [2.84, 6.45, 47.27], [6.71, 4.53, 47.11], [0.5, 7.25, 46.5], [4.4, 8.68, 46.47], [2.57, 8.09, 46.37], [6.26, 8.25, 46.02], [1.75, 4.59, 45.39], [5.46, 6.46, 45.45], [2.61, 7.22, 44.59], [6.42, 9.1, 44.39], [1.94, 5.6, 43.77], [5.5, 5.7, 43.65], [3.82, 4.89, 43.6], [0.17, 6.52, 43.54], [1.33, 9.15, 42.8], [5.23, 7.28, 42.71], [3.41, 8.24, 42.46], [6.98, 8.27, 42.46], [6.11, 4.7, 42.0], [2.41, 6.36, 41.87], [7.24, 7.56, 40.74], [3.54, 9.21, 40.62], [2.67, 5.64, 40.16], [6.24, 5.68, 40.15], [4.42, 6.63, 39.91], [0.98, 4.77, 39.81], [2.12, 7.4, 39.11], [5.86, 9.03, 39.03], [4.16, 8.24, 38.94], [0.4, 8.28, 38.93], [3.23, 4.81, 38.2], [6.98, 6.63, 38.16], [4.15, 7.36, 37.23], [0.55, 9.18, 37.19], [3.39, 5.71, 36.46], [6.96, 5.75, 36.44], [5.27, 4.96, 36.36], [1.66, 6.6, 36.28], [2.8, 9.23, 35.58], [6.7, 7.36, 35.48], [4.88, 8.32, 35.24], [1.12, 8.35, 35.23], [0.25, 4.78, 34.77], [3.88, 6.44, 34.65], [1.38, 7.64, 33.52], [5.01, 9.29, 33.39], [4.14, 5.72, 32.94], [0.38, 5.75, 32.93], [5.89, 6.71, 32.68], [2.46, 4.85, 32.59], [3.6, 7.47, 31.87], [7.3, 9.1, 31.78], [5.62, 8.29, 31.73], [1.84, 8.39, 31.63], [4.7, 4.89, 30.99], [1.17, 6.77, 30.79], [5.62, 7.47, 30.0], [2.07, 9.39, 30.01], [4.88, 5.75, 29.36], [1.2, 5.91, 29.02], [6.73, 5.27, 28.92], [3.28, 6.72, 28.9], [4.37, 9.46, 28.26], [0.96, 7.51, 28.05], [7.21, 9.17, 27.26], [2.78, 8.4, 27.76], [1.78, 4.89, 27.49], [3.24, 7.81, 26.19], [0.58, 0.91, 49.2], [2.01, 3.9, 47.89], [1.03, 0.35, 47.65], [4.53, 0.25, 46.94], [2.84, 1.26, 47.27], [6.71, 9.72, 47.11], [0.5, 2.06, 46.5], [4.4, 3.49, 46.47], [2.57, 2.9, 46.37], [6.26, 3.06, 46.02], [1.75, 9.78, 45.39], [5.46, 1.28, 45.45], [2.61, 2.03, 44.59], [6.42, 3.91, 44.39], [1.94, 0.42, 43.77], [5.5, 0.51, 43.65], [3.82, 10.08, 43.6], [0.17, 1.33, 43.54], [1.33, 3.96, 42.8], [5.23, 2.09, 42.71], [3.41, 3.05, 42.46], [6.98, 3.08, 42.46], [6.11, 9.89, 42.0], [2.41, 1.17, 41.87], [7.24, 2.37, 40.74], [3.54, 4.02, 40.62], [2.67, 0.45, 40.16], [6.24, 0.49, 40.15], [4.42, 1.44, 39.91], [0.98, 9.96, 39.81], [2.12, 2.21, 39.11], [5.86, 3.84, 39.03], [4.16, 3.06, 38.94], [0.4, 3.1, 38.93], [3.23, 10.0, 38.2], [6.98, 1.44, 38.16], [4.15, 2.17, 37.23], [0.55, 4.0, 37.19], [3.39, 0.52, 36.46], [6.96, 0.56, 36.44], [5.27, 10.15, 36.36], [1.66, 1.41, 36.28], [2.8, 4.04, 35.58], [6.7, 2.17, 35.48], [4.88, 3.13, 35.24], [1.12, 3.16, 35.23], [0.25, 9.97, 34.77], [3.88, 1.25, 34.65], [1.38, 2.45, 33.52], [5.01, 4.1, 33.39], [4.14, 0.53, 32.94], [0.38, 0.57, 32.93], [5.89, 1.52, 32.68], [2.46, 10.03, 32.59], [3.61, 2.29, 31.85], [7.3, 3.91, 31.78], [5.61, 3.1, 31.73], [1.84, 3.21, 31.63], [4.72, 10.09, 30.98], [1.17, 1.57, 30.81], [5.65, 2.33, 29.95], [2.02, 4.19, 29.99], [4.9, 0.53, 29.32], [1.25, 0.71, 29.06], [6.75, 0.17, 28.85], [3.29, 1.52, 28.86], [4.41, 4.26, 28.27], [0.98, 2.33, 28.12], [6.61, 3.32, 28.43], [2.76, 3.27, 27.74], [1.69, 9.99, 27.52], [3.21, 2.79, 26.14]], "largest_force_eV_per_A": 0.025}, "notes_on_the_results": {"warnings": ["Cs₂PbCl₆'s bare levels, and so the dipole, are those of its partly filled plane, and may be far from a real surface's. So may the line-up, where the crystals hardly bond.", "LiTa₃O₈'s bare levels, and so the dipole, are those of its partly filled plane, and may be far from a real surface's. So may the line-up, where the crystals hardly bond.", "The joined cell has rearranged, moving an atom of Li in LiTa₃O₈ by 1.4 Å, and another search could end elsewhere."]}, "run_times": ["structure search with the learned potential PET-MAD and D3 (189 atoms): 390 s on 16 vCPUs (Intel Xeon).", "r²SCAN+rVV10 potentials and edges of a bulk crystal in our DFT code, 2 runs (9 to 24 atoms): 6 to 10 s each on 16 vCPUs (AMD EPYC).", "HSE06 band edges of a bulk crystal in our DFT code (9 atoms): 17 s on 16 vCPUs (Intel Xeon).", "HSE06 band edges of a bulk crystal in our DFT code (24 atoms): 12 s on 60 vCPUs (AMD EPYC).", "r²SCAN+rVV10 relaxation of a slab in our DFT code, 5 runs (45 to 189 atoms): 38 to 711 s each on 16 vCPUs (Intel Xeon).", "r²SCAN+rVV10 single point of a slab in our DFT code, 5 runs (45 to 189 atoms): 42 to 276 s each on 16 vCPUs (AMD EPYC, Intel Xeon)."]}